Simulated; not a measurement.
{"formula": "LaNd3Al4O12", "space_group": "R32", "property": "band gap", "method": {"name": "HSE06, without phonons or spin–orbit coupling", "program": "our DFT code", "known_error": "In our tests on crystals other than halides to which it gave 4 to 6 eV, HSE06 missed 14 measured band gaps by 0.4 eV on average, nearly always too narrow, and 28 edges of absorption by as much, either way."}, "notes": ["Whether the gap is direct is left open, since the calculated cell is nearly 4 copies of a smaller one, whose bands it folds together.", "Real 4f levels can lie within the gap, and absorb light below it.", "The remaining notes are on the crystal's structure and ground state.", "Nd is calculated as trivalent, with its 4f electrons held in the core, so their moment and levels are left out. Its PAW file is pslibrary's, regenerated with an added f projector that was set by agreement with VASP."], "structure": {"cell": {"a": 5.344, "c": 25.93}, "sites": [["La", "3a", 0, 0, 0], ["Nd", "3b", 0, 0, 0.5], ["Nd", "6c", 0, 0, 0.2497], ["Al", "6c", 0, 0, 0.1253], ["Al", "6c", 0, 0, 0.3753], ["O", "9d", 0.4607, 0, 0], ["O", "9e", 0.4524, 0, 0.5], ["O", "18f", 0.0014, 0.5477, 0.2494]], "relaxed_in": "r²SCAN", "starting_structure": "a guess, made by putting other elements into another crystal's structure, and relaxing or resizing it with learned potentials"}, "values": {"band_gap_eV": 5.64, "gap_type": null, "least_direct_gap_eV": null}, "ground_state": {"method": "r²SCAN", "program": "our DFT code", "energy_above_hull_meV_per_atom": 2, "band_gap_eV": 4.65, "magnetic_order_without_4f_moments": "none"}, "run_times": {"this_property": ["Our DFT code, HSE06 single point with band energies (20 atoms, 36 k-points, bands at 3 k-points): 61 s on 16 vCPUs (Intel Xeon)."]}}